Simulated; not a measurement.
{"material": "Amm2 BaTiO₃(100) on P4₂/nmc Zn₃P₂(001)", "family": "junctions of semiconductors and insulators", "design": {"substrate": "Zn3P2", "film": "BaTiO3 Amm2", "fit": 1}, "method": "One abrupt interface between two stoichiometric slabs in vacuum, at 0 K, with the film strained to the substrate. Indices are on the axes of each space group's standard setting. Each crystal was relaxed beforehand in r²SCAN+rVV10 in VASP. The learned potential PET-MAD ranked its faces and endings, and with D3 chose the arrangement, and but for magnetic metals and some other magnets set the film's thinning and inner displacements and each slab's far face, which DFT holds as they are. r²SCAN+rVV10 in our DFT code (PAW, 480 eV, dipole correction) relaxed up to 6 Å on each side of the interface, and the same atoms of each slab alone, for up to three pairs of endings. The values are those of the pair with the highest work of separation less the cost of its two cuts, which is the potential's less what the bare slabs gain in DFT. Band edges are those of the unstrained bulk crystals in HSE06, plus any spin–orbit shift from r²SCAN in VASP, lined up by the atoms' potentials in each slab's middle, and followed to the interface along any field there.", "check_against_measurements": {"summary": "The valence offsets were compared with published measurements on 103 pairs, whatever face was measured, and the conduction offsets on 40, many of them derived from measured gaps. They were 0.91 and 0.93 eV off (root mean square). Half of the valence offsets were within 0.38 eV, but 19 missed by over 1 eV, and the worst by 3.9 eV. Sorted afterwards, those with a face that is said to be made neutral by a partly filled plane, or with a warning of a field, did no better than predicting no change, and those with a gap of over 6 eV were about 1.2 eV off. The work and the dipole are unchecked. About a fifth of the library was added after this comparison: most of its magnets, ordered alloys and semimetals, every crystal of over 24 atoms, and those with Pr, Nd or a noble gas.", "properties": {"valence offset": {"bar": "missed, with a mean error in a change of 0.92 eV, against a bar of 0.35 and 1.76 for predicting no change", "least_change_taken_as_resolved": "0.95 eV"}, "conduction offset": {"bar": "missed, with a mean error in a change of 0.70 eV, against a bar of 0.35 and 1.42 for predicting no change", "least_change_taken_as_resolved": "0.95 eV"}}}, "warnings": ["Only those faces of Zn₃P₂ that have small cells were tried, so it may have one of lower energy.", "Nothing tests how far the two crystals would react in time, or whether this interface could be grown. Other faces, endings or oxygen contents can give very different values."], "caution": "Some of these results are doubtful; see the notes after them.", "substrate": {"formula": "Zn3P2", "space_group": "P4_2/nmc", "lattice_lengths_A": [7.996, 7.996, 11.306], "face": "(001)", "cells_in_the_ending": 1, "outer_planes_before_relaxing": "Zn₂, P₂ at 1.2 Å, Zn₄ at 2.7 Å (the cut goes through a plane of P₄, and leaves it partly filled, with P₂)", "on_the_relaxed_bare_face": "each element's outermost atom lies at a depth of 0.0 Å for Zn and 0.6 Å for P", "hse06_gap_eV": 1.17, "r2scan_rvv10_gap_without_spin_orbit_coupling_eV": 0.67, "spin_orbit_coupling_included": true, "bare_ionisation_energy_eV": 3.25, "bare_electron_affinity_eV": 2.08}, "film": {"formula": "BaTiO3", "space_group": "Amm2", "lattice_lengths_A": [3.972, 5.668, 5.683], "face": "(100)", "cells_in_the_ending": 1, "outer_planes_before_relaxing": "BaO, TiO₂ at 2.0 Å", "on_the_relaxed_bare_face": "each element's outermost atom lies at a depth of 0.0 Å for O, 0.0 Å for Ba and 1.9 Å for Ti", "note": "The lattice lengths are the unstrained crystal's, and the bare levels the strained film's.", "hse06_gap_eV": 3.52, "r2scan_rvv10_gap_without_spin_orbit_coupling_eV": 2.44, "spin_orbit_coupling_included": true, "bare_ionisation_energy_eV": 3.93, "bare_electron_affinity_eV": 0.42}, "fit": "4 cells of BaTiO₃(100) on 1 of Zn₃P₂(001), with [01-1] along [100], in 63.9 Å² and 180 atoms; the film is strained by −0.2% and −0.5% in the plane and +0.5% along its normal", "values": {"valence_offset_eV": -3.0, "conduction_offset_eV": -0.66, "work_of_separation_J_per_m2": 0.95, "shortest_distance_across_A": 1.95, "interface_dipole_eV": -2.32, "alignment": "staggered (type II), with the lower conduction edge in BaTiO₃ and the higher valence edge in Zn₃P₂"}, "standard_errors": {"work_of_separation_J_per_m2": 0.05, "valence_offset_eV": 0.31, "conduction_offset_eV": 0.31, "interface_dipole_eV": 1.58, "shortest_distance_across_A": 0.01}, "definitions": {"valence_offset_eV": "The film's valence edge less the substrate's.", "conduction_offset_eV": "The film's conduction edge less the substrate's.", "work_of_separation_J_per_m2": "The energy to part the interface into two relaxed slabs, with the film still strained.", "shortest_distance_across_A": "The shortest distance between an atom of the substrate and one of the film.", "interface_dipole_eV": "How far joining raises the film's levels against the substrate's, from where a common vacuum level puts them.", "standard_errors": "Rough allowances for tied endings, a field in a slab, charge in r²SCAN's bands or a semimetal's gap on the k-mesh. They aren't statistical, and leave out the method's own error."}, "search": ["the learned potential PET-MAD, with D3's dispersion, relaxed 64 placings of 4 pairs of endings, and has a work of separation of 1.01 J/m² for this one", "Zn₃P₂ ends, before relaxing and in one cell of its face, in Zn₂, P₂ at 1.2 Å, Zn₄ at 2.7 Å (the cut goes through a plane of P₄, and leaves it partly filled, with P₂)", "BaTiO₃ ends, before relaxing and in one cell of its face, in BaO, TiO₂ at 2.0 Å"], "other_endings": ["in the same DFT with BaTiO₃ ending in TiO₂, BaO at 2.0 Å, which ranks 0.09 J/m² behind: valence offset −3.47 eV, conduction offset −1.12 eV, dipole +0.82 eV and work of separation 0.86 J/m², with a bare ionisation energy of 7.54 eV for BaTiO₃ and O–Zn nearest across (its joined cell's furthest atom, of Zn, moved 0.29 Å; less sure, for a field in a slab and charge in r²SCAN's own bands)", "in the same DFT with Zn₃P₂ ending in P₂, Zn₂ at 1.2 Å, Zn₄ at 1.6 Å, P₄ at 2.9 Å (the cut goes through a plane of P₄, and leaves it partly filled, with P₂) and BaTiO₃ ending in TiO₂, BaO at 2.0 Å, which ranks 0.12 J/m² behind: valence offset −3.46 eV, conduction offset −1.11 eV, dipole −0.57 eV and work of separation 0.80 J/m², with a bare ionisation energy of 4.65 eV for Zn₃P₂, a bare ionisation energy of 7.54 eV for BaTiO₃ and O–Zn nearest across (its joined cell's furthest atom, of Zn, moved 2.09 Å; less sure, for a field in a slab, charge in r²SCAN's own bands, a rearranged joined cell, a rearranged bare slab and the start of a reaction or of mixing)", "another pair of endings ties with the first, in this ranking or in the potential's alone, so its values could have come first"], "bonding": "shortest distance across 1.95 Å (O–Zn, the film's atom first); contacts within 1.17 times their covalent radii and 0.7 Å of both atoms' shortest: O–Zn 3.1 per nm² at 1.95 Å, Ba–P 6.3 per nm² at 3.55–3.62 Å", "structure": {"cell_A": [[7.996, 0.0, 0.0], [0.0, 7.996, 0.0], [0.0, 0.0, 57.6]], "symbols": "Zn Zn P P Zn Zn Zn Zn P P P P Zn Zn Zn Zn Zn Zn P P P P Zn Zn Zn Zn Zn Zn P P P P Zn Zn Zn Zn Zn Zn P P P P Zn Zn Zn Zn Zn Zn P P P P Zn Zn Zn Zn Zn Zn P P P P Zn Zn Zn Zn Zn Zn P P P P Zn Zn Zn Zn P P Zn Zn Ti O O Ba O Ti O O Ba O Ti O O Ba O Ti O O Ba O Ti O O Ba O Ti O O Ba O Ti O O Ba O Ti O O Ba O Ti O O Ba O Ti O O Ba O Ti O O Ba O Ti O O Ba O Ti O O Ba O Ti O O Ba O Ti O O Ba O Ti O O Ba O Ti O O Ba O Ti O O Ba O Ti O O Ba O Ti O O Ba O", "substrate_atoms": 80, "positions_from_the_learned_potential_A": [[3.96, 5.95, 6.77], [3.96, 2.06, 6.76], [4.02, 0.01, 7.4], [3.98, 4.0, 7.68], [2.39, 0.01, 9.1], [5.63, 7.99, 9.11], [5.62, 3.99, 9.39], [2.35, 4.0, 9.4], [6.04, 1.93, 10.28], [1.95, 1.93, 10.28], [1.97, 6.07, 10.28], [6.05, 6.06, 10.27], [4.01, 5.79, 11.51], [4.0, 2.2, 11.52], [8.0, 2.27, 11.55], [0.01, 5.72, 11.54], [6.02, 7.98, 11.99], [1.97, 7.98, 11.99], [4.0, 0.0, 13.06], [4.0, 4.0, 13.07], [0.0, 0.0, 13.15], [0.0, 4.0, 13.16], [5.97, 4.0, 14.28], [2.02, 4.0, 14.28], [4.0, 1.74, 14.63], [4.0, 6.26, 14.63], [0.0, 6.26, 14.73], [0.0, 1.74, 14.73], [5.97, 2.03, 15.94], [2.03, 2.03, 15.94], [2.03, 5.97, 15.94], [5.97, 5.97, 15.94], [6.26, 0.0, 17.14], [1.74, 0.0, 17.14], [1.74, 4.0, 17.24], [6.26, 4.0, 17.24], [4.0, 5.97, 17.59], [4.0, 2.02, 17.59], [4.0, 0.0, 18.71], [0.0, 0.0, 18.72], [4.0, 4.0, 18.8], [0.0, 4.0, 18.82], [0.0, 6.02, 19.93], [0.0, 1.97, 19.93], [2.26, 0.0, 20.28], [5.74, 0.0, 20.28], [5.74, 4.0, 20.38], [2.26, 4.0, 20.38], [6.03, 1.97, 21.59], [1.97, 1.97, 21.59], [1.97, 6.03, 21.59], [6.03, 6.03, 21.59], [4.0, 5.74, 22.8], [4.0, 2.26, 22.8], [0.0, 2.26, 22.9], [0.0, 5.74, 22.9], [6.02, 0.0, 23.25], [1.97, 0.0, 23.25], [4.0, 0.0, 24.36], [4.0, 4.0, 24.34], [0.0, 8.0, 24.44], [7.99, 4.0, 24.43], [5.97, 3.98, 25.53], [2.03, 3.98, 25.53], [4.0, 1.68, 26.01], [4.0, 6.29, 25.99], [0.0, 6.2, 26.01], [8.0, 1.78, 26.01], [5.96, 2.05, 27.23], [2.04, 2.04, 27.23], [2.05, 5.95, 27.22], [5.96, 5.95, 27.22], [6.42, 7.99, 28.19], [1.56, 7.99, 28.18], [1.6, 4.0, 28.36], [6.4, 4.0, 28.36], [7.99, 7.99, 29.93], [0.0, 3.99, 30.03], [0.01, 6.02, 30.97], [0.0, 1.97, 30.97], [7.93, 6.08, 50.72], [6.13, 5.94, 50.84], [0.08, 7.88, 50.84], [5.99, 0.02, 48.91], [0.04, 5.97, 48.84], [7.93, 6.08, 46.83], [6.08, 5.97, 46.84], [0.04, 7.93, 46.84], [5.99, 0.03, 44.86], [0.04, 5.97, 44.86], [7.95, 6.08, 42.86], [6.06, 5.95, 42.86], [0.02, 7.93, 42.86], [5.99, 0.03, 40.87], [0.04, 5.97, 40.87], [7.95, 6.08, 38.87], [6.06, 5.95, 38.87], [0.02, 7.93, 38.87], [5.98, 0.02, 36.9], [0.03, 5.97, 36.85], [7.97, 6.06, 34.9], [6.06, 5.98, 34.85], [0.03, 7.95, 34.85], [5.95, 0.01, 32.96], [0.04, 5.99, 32.88], [3.93, 6.08, 50.72], [2.13, 5.94, 50.84], [4.08, 7.88, 50.84], [1.99, 0.02, 48.91], [4.04, 5.97, 48.84], [3.93, 6.08, 46.83], [2.08, 5.97, 46.84], [4.04, 7.93, 46.84], [1.99, 0.03, 44.86], [4.04, 5.97, 44.86], [3.95, 6.08, 42.86], [2.07, 5.95, 42.86], [4.01, 7.93, 42.86], [1.99, 0.03, 40.87], [4.04, 5.97, 40.87], [3.95, 6.08, 38.87], [2.07, 5.95, 38.87], [4.01, 7.93, 38.87], [2.01, 0.02, 36.9], [4.04, 5.97, 36.89], [3.97, 6.03, 34.85], [2.03, 5.98, 34.85], [4.02, 7.96, 34.88], [2.05, 0.0, 32.95], [4.03, 5.97, 32.98], [7.93, 2.08, 50.72], [6.13, 1.94, 50.84], [0.08, 3.89, 50.84], [5.99, 4.02, 48.91], [0.04, 1.97, 48.84], [7.93, 2.08, 46.83], [6.08, 1.97, 46.84], [0.04, 3.93, 46.84], [5.99, 4.02, 44.86], [0.04, 1.97, 44.86], [7.95, 2.08, 42.86], [6.06, 1.95, 42.86], [0.02, 3.93, 42.86], [5.99, 4.02, 40.87], [0.04, 1.97, 40.87], [7.95, 2.08, 38.87], [6.06, 1.95, 38.87], [0.02, 3.93, 38.87], [5.98, 4.02, 36.89], [0.03, 1.98, 36.85], [7.96, 2.05, 34.9], [6.06, 1.98, 34.85], [0.03, 3.95, 34.83], [5.95, 4.0, 32.96], [0.04, 1.95, 32.88], [3.93, 2.08, 50.72], [2.13, 1.94, 50.84], [4.08, 3.89, 50.84], [1.99, 4.02, 48.91], [4.04, 1.97, 48.84], [3.93, 2.08, 46.83], [2.08, 1.97, 46.84], [4.04, 3.93, 46.84], [1.99, 4.02, 44.86], [4.04, 1.97, 44.86], [3.95, 2.08, 42.86], [2.07, 1.95, 42.86], [4.01, 3.93, 42.86], [1.99, 4.02, 40.87], [4.04, 1.97, 40.87], [3.95, 2.08, 38.87], [2.07, 1.95, 38.87], [4.01, 3.93, 38.87], [2.01, 4.02, 36.9], [4.04, 1.97, 36.89], [3.96, 2.03, 34.85], [2.04, 1.98, 34.85], [4.02, 3.96, 34.88], [2.05, 4.0, 32.96], [4.03, 1.98, 32.98]], "relaxed_positions_A": [[3.96, 5.95, 6.77], [3.96, 2.06, 6.76], [4.02, 0.01, 7.4], [3.98, 4.0, 7.68], [2.39, 0.01, 9.1], [5.63, 7.99, 9.11], [5.62, 3.99, 9.39], [2.35, 4.0, 9.4], [6.04, 1.93, 10.28], [1.95, 1.93, 10.28], [1.97, 6.07, 10.28], [6.05, 6.06, 10.27], [4.01, 5.79, 11.51], [4.0, 2.2, 11.52], [8.0, 2.27, 11.55], [0.01, 5.72, 11.54], [6.02, 7.98, 11.99], [1.97, 7.98, 11.99], [4.0, 0.0, 13.06], [4.0, 4.0, 13.07], [0.0, 0.0, 13.15], [0.0, 4.0, 13.16], [5.97, 4.0, 14.28], [2.02, 4.0, 14.28], [4.0, 1.74, 14.63], [4.0, 6.26, 14.63], [0.0, 6.26, 14.73], [0.0, 1.74, 14.73], [5.97, 2.03, 15.94], [2.03, 2.03, 15.94], [2.03, 5.97, 15.94], [5.97, 5.97, 15.94], [6.26, 0.0, 17.14], [1.74, 0.0, 17.14], [1.74, 4.0, 17.24], [6.26, 4.0, 17.24], [4.0, 5.97, 17.59], [4.0, 2.02, 17.59], [4.0, 0.0, 18.71], [0.0, 0.0, 18.72], [4.0, 4.0, 18.8], [0.0, 4.0, 18.82], [0.0, 6.02, 19.93], [0.0, 1.97, 19.93], [2.26, 0.0, 20.28], [5.74, 0.0, 20.28], [5.74, 4.0, 20.38], [2.26, 4.0, 20.38], [6.03, 1.97, 21.59], [1.97, 1.97, 21.59], [1.97, 6.03, 21.59], [6.03, 6.03, 21.59], [4.0, 5.74, 22.8], [4.0, 2.26, 22.8], [0.0, 2.26, 22.9], [0.0, 5.74, 22.9], [6.02, 0.0, 23.25], [1.97, 0.0, 23.25], [4.0, 0.0, 24.36], [4.0, 4.0, 24.37], [-0.0, 8.0, 24.46], [8.0, 4.0, 24.45], [5.97, 3.99, 25.53], [2.02, 3.99, 25.53], [4.0, 1.71, 25.98], [4.0, 6.27, 25.97], [-0.0, 6.2, 26.03], [7.99, 1.79, 26.03], [5.94, 2.03, 27.25], [2.05, 2.03, 27.25], [2.06, 5.96, 27.25], [5.94, 5.96, 27.25], [6.45, 7.99, 28.18], [1.54, 7.99, 28.18], [1.61, 4.0, 28.36], [6.38, 4.0, 28.36], [7.99, 7.99, 29.98], [-0.0, 4.0, 30.06], [0.01, 6.01, 31.0], [0.01, 1.98, 31.0], [7.93, 6.08, 50.75], [6.13, 5.94, 50.88], [0.08, 7.89, 50.88], [5.99, 0.02, 48.95], [0.05, 5.97, 48.87], [7.93, 6.08, 46.86], [6.08, 5.97, 46.88], [0.05, 7.93, 46.88], [5.99, 0.03, 44.89], [0.04, 5.97, 44.9], [7.95, 6.09, 42.9], [6.07, 5.95, 42.9], [0.02, 7.93, 42.9], [5.99, 0.03, 40.9], [0.04, 5.97, 40.9], [7.95, 6.09, 38.91], [6.07, 5.95, 38.91], [0.02, 7.93, 38.91], [5.98, 0.02, 36.93], [0.04, 5.97, 36.9], [7.97, 6.06, 34.93], [6.06, 5.98, 34.9], [0.03, 7.96, 34.9], [5.96, 0.01, 32.97], [0.04, 5.99, 32.95], [3.93, 6.08, 50.75], [2.13, 5.94, 50.88], [4.08, 7.89, 50.88], [2.0, 0.02, 48.95], [4.04, 5.97, 48.87], [3.93, 6.08, 46.86], [2.08, 5.97, 46.88], [4.04, 7.93, 46.88], [1.99, 0.03, 44.89], [4.04, 5.97, 44.9], [3.95, 6.09, 42.9], [2.07, 5.95, 42.9], [4.02, 7.93, 42.9], [1.99, 0.03, 40.9], [4.04, 5.97, 40.9], [3.95, 6.09, 38.91], [2.07, 5.95, 38.91], [4.02, 7.93, 38.91], [2.02, 0.02, 36.93], [4.04, 5.98, 36.95], [3.97, 6.03, 34.88], [2.04, 5.98, 34.9], [4.02, 7.97, 34.92], [2.04, 0.01, 32.97], [4.04, 5.98, 33.02], [7.93, 2.08, 50.75], [6.13, 1.94, 50.88], [0.08, 3.89, 50.88], [5.99, 4.02, 48.95], [0.05, 1.97, 48.87], [7.93, 2.08, 46.86], [6.08, 1.97, 46.88], [0.05, 3.93, 46.88], [5.99, 4.03, 44.89], [0.04, 1.97, 44.9], [7.95, 2.09, 42.9], [6.07, 1.96, 42.9], [0.02, 3.93, 42.9], [5.99, 4.03, 40.9], [0.04, 1.97, 40.9], [7.95, 2.09, 38.91], [6.07, 1.96, 38.91], [0.02, 3.93, 38.91], [5.98, 4.02, 36.92], [0.04, 1.98, 36.9], [7.97, 2.06, 34.93], [6.06, 1.99, 34.9], [0.03, 3.96, 34.88], [5.96, 4.01, 32.97], [0.04, 1.96, 32.95], [3.93, 2.08, 50.75], [2.13, 1.94, 50.88], [4.08, 3.89, 50.88], [2.0, 4.02, 48.95], [4.04, 1.97, 48.87], [3.93, 2.08, 46.86], [2.08, 1.97, 46.88], [4.04, 3.93, 46.88], [1.99, 4.03, 44.89], [4.04, 1.97, 44.9], [3.95, 2.09, 42.9], [2.07, 1.96, 42.9], [4.02, 3.93, 42.9], [1.99, 4.03, 40.9], [4.04, 1.97, 40.9], [3.95, 2.09, 38.91], [2.07, 1.96, 38.91], [4.02, 3.93, 38.91], [2.01, 4.02, 36.92], [4.04, 1.98, 36.95], [3.96, 2.04, 34.88], [2.04, 1.99, 34.9], [4.02, 3.97, 34.93], [2.04, 4.01, 32.97], [4.04, 1.98, 33.02]], "largest_force_eV_per_A": 0.06}, "notes_on_the_results": {"warnings": ["Zn₃P₂'s bare levels, and so the dipole, are those of its partly filled plane, and may be far from a real surface's. So may the line-up, where the crystals hardly bond.", "The slab of BaTiO₃ carries a field, by which its levels are put 0.13 eV lower at the interface than in its middle. The values are less sure for that.", "Alone, the slab of BaTiO₃ has states deep in its gap, as a face that isn't fully reconstructed does. Its bare levels, the dipole and the work may therefore be far from a real surface's, and so may the line-up where the crystals hardly bond.", "In r²SCAN's narrower gaps the two crystals' bands overlap, so charge that passes between them may make the offsets too small."]}, "run_times": ["structure search with the learned potential PET-MAD and D3 (180 atoms): 628 s on 16 vCPUs (AMD EPYC).", "r²SCAN+rVV10 potentials and edges of a bulk crystal in our DFT code, 2 runs (5 to 40 atoms): 17 to 21 s each on 16 vCPUs (AMD EPYC, Intel Xeon).", "HSE06 band edges of a bulk crystal in our DFT code (40 atoms): 12 s on 60 vCPUs (AMD EPYC).", "HSE06 band edges of a bulk crystal in our DFT code (5 atoms): 19 s on 16 vCPUs (Intel Xeon).", "r²SCAN+rVV10 relaxation of a slab in our DFT code, 7 runs (80 to 180 atoms): 57 to 729 s each on 16 vCPUs (AMD EPYC, Intel Xeon).", "r²SCAN+rVV10 single point of a slab in our DFT code, 3 runs (180 atoms): 223 to 281 s each on 60 vCPUs (AMD EPYC, Intel Xeon).", "r²SCAN+rVV10 single point of a slab in our DFT code, 4 runs (80 to 100 atoms): 45 to 104 s each on 16 vCPUs (AMD EPYC)."]}